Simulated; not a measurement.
{"property": "local vibrational modes of a defect", "host": "Hf₀.₅Zr₀.₅O₂ in hafnia's polar orthorhombic form, with Hf and Zr in alternate (001) planes", "formula": "HfZrO4", "defect": "Sc on a site of Hf paired with Si on a site of Hf", "symbol": "Sc_Hf–Si_Hf", "charge": "-1", "space_group_of_the_host": "Pc", "series": ["Local modes of Si on a site of Hf paired with another defect, in Hf₀.₅Zr₀.₅O₂ in hafnia's polar orthorhombic form, with Hf and Zr in alternate (001) planes", "Local modes of Sc_Hf–Si_Hf in Hf₀.₅Zr₀.₅O₂ in hafnia's polar orthorhombic form, with Hf and Zr in alternate (001) planes, by charge", "Local modes of Sc_Hf–Si_Hf(-1) across hosts"], "method": "Every value is calculated by DFT, and not measured, in the plane-wave PAW program VASP 6.6.1, and is in the meta-GGA r²SCAN unless it's under another method's name. The cell has 96 sites, on the lattice of r²SCAN in our DFT code, with one mean-value k-point, a cutoff of 500 eV and the PAW files Hf_sv_GW, O_GW_new, Sc_sv_GW, Si and Zr_sv_GW. Its charge has a uniform background, and its forces no correction for that. Each run began with a rough one in PBEsol, from neutral atoms, whose mismatch in charge can set off a BRMIX warning there. The form and spin that it starts from were the lowest at this charge in HSE06, in a search of many sites, shapes and spins in our DFT code, on an earlier build, in which this charge is stable for some Fermi levels. That leaves out states whose carrier spreads into the host's bands. Such a search misses a lower form in about 4% of cases. r²SCAN relaxed that start, and moved the light atom (Si#1) by ±0.02 Å along three axes. The other force constants began as the perfect supercell's in r²SCAN, with guessed springs for new bonds. Those that a local mode needs were then calculated, by further moves along it, until at least 95% of it lay along calculated moves. That analysis is by our own code. To compare methods, the screened hybrid HSE06 and the GGAs PBEsol and RPBE were each set to relax the defect in that cell, and to move it there along the highest of those modes, up to three (only the highest of a degenerate set), allowing for a small change in their shape. All keep that one lattice. Each method's own would change its values. There is no dispersion term, spin–orbit coupling, temperature or zero-point expansion of the lattice.", "lab_check": "For modes of heavier atoms, r²SCAN passed a check against 45 measured lines in semiconductors, with none in an oxide. It found no mode for one. Its harmonic values of the rest were 2.0% off on average and 9% at worst, and its changes between defects in one host were 8% off, with the right sign in 269 of the 270 that were over 3%. HSE06 was about 2% off, and PBEsol and RPBE 3 to 4% too low. Over both H and heavier atoms, 45 isotope shifts were 4.6% off. Most of the measured lines were read in abstracts, reviews and tables, and no mode in a gap of the host's bands was among them.", "known_error": "In 95 defects in oxides, nitrides and other crystals with wide gaps, a cell of about twice this size changed local modes by 0.5% on average and 2.6% at most, but for one that relaxed otherwise. A 2×2×2 k-mesh changed those of about 120 defects by 0.2% on average and 3% at most. Harder PAW files at 950 eV changed 115 defects' modes by 0.5% on average and 7% at most. Moving every atom changed three defects' by at most 0.2%. A mode near a band's edge can count as local in one cell and not in another, and one can be missed if it's weakly localised, above all in a gap, or if it lies mostly on a displaced neighbour. Under 1,000 cm⁻¹ HSE06's values, which come from its forces, are now and then rough. ", "definitions": "A local mode here lies outside the perfect crystal's phonon bands (over 1% above their top, or in a gap and 2.5% clear of them), and has at least 30% of its kinetic energy on the light atoms and their neighbours. The defect's other atoms may have modes of their own, which are given apart, and only where they were calculated and lie over 2% above the bands. The point group is that of the atoms within about 3 Å of the defect, to 0.05 Å. Modes that it makes degenerate are given as one, at their mean, since the cell's shape and its k-points can split them, and can lower the point group too. Wavenumbers are harmonic unless they're called anharmonic, and are for each element's commonest isotope. Whether a mode shows in infrared absorption or Raman scattering isn't calculated. A light atom's force constants and own wavenumbers are with every other atom held, along its three principal axes, and aren't lines of a spectrum. Its quartiles are those of the wavenumbers among which its kinetic energy along that axis is shared once all atoms move. Inside the host's bands these are rough, since they rest mostly on the perfect crystal's force constants, and are no sharp lines. A small v is a vacancy.", "notes": ["In the search r²SCAN preferred a somewhat different structure, so in r²SCAN this one may be metastable.", "RPBE has no values, as by our test it relaxed to another structure, or put the unpaired electrons elsewhere."], "structure_in_r²SCAN": {"shape": "One Si lies 0.63 Å from a 7-fold site of Hf, with 4 O at 1.65 to 1.69 Å. One Sc lies on a 7-fold site of Hf, with 6 O at 2.05 to 2.22 Å. Those two atoms are 3.74 Å apart.", "point_group": "C1", "atoms_Å": {"Si#1": "0.000 0.000 0.000", "O#2": "-1.171 -1.002 -0.582", "O#3": "1.414 -0.669 -0.587", "O#4": "0.163 -0.436 1.618", "O#5": "0.268 1.355 -0.968", "Sc#6": "2.329 2.916 0.277"}, "largest_force_left_eV/Å": 0.007}, "electrons_in_r²SCAN": {"net_spin_μB": 0, "least_gap_within_one_spin_at_the_k_point_eV": 4.61, "energies_of_other_net_spins_above_it_unrelaxed_eV": {"2 μB": 4.64}}, "top_of_the_host's_phonon_bands_in_r²SCAN": "784 cm⁻¹, from the force constants of a perfect cell of 144 sites. Those lack the long-range field of the longest longitudinal optical waves, which may lie higher, or in a gap. Without that field a gap among the optical bands can also close, and a mode in it then isn't listed.", "local_modes": [{"r²SCAN_wavenumber_cm⁻¹": 885, "degeneracy": 1, "lies": "13% above the host's phonon bands", "motion": "It mainly stretches O#3–Si#1.", "shares_of_its_kinetic_energy": {"O#3": 0.56, "O#5": 0.2, "Si#1": 0.18}, "moves_for_a_longest_of_1": {"Si#1": "-0.37 -0.10 0.18", "O#2": "0.12 0.09 0.06", "O#3": "0.77 -0.63 -0.08", "O#5": "-0.09 0.51 -0.29"}, "changes_of_bonds_with_those_moves": {"Si#1–O#2": -0.42, "Si#1–O#3": 1.27, "Si#1–O#4": -0.15, "Si#1–O#5": 0.8}, "isotopes_in_r²SCAN": [{"change": "³⁰Si in place of ²⁸Si at Si#1", "wavenumber_cm⁻¹": 881, "shift_cm⁻¹": -4.1}, {"change": "¹⁸O in place of ¹⁶O at O#3", "wavenumber_cm⁻¹": 855, "shift_cm⁻¹": -30.7}], "by_method_cm⁻¹": {"r²SCAN": 885, "HSE06": 895, "PBEsol": 839}, "methods'_range_as_%_of_their_mean": 6.4}, {"r²SCAN_wavenumber_cm⁻¹": 874, "degeneracy": 1, "lies": "12% above the host's phonon bands", "motion": "It mainly stretches O#2–Si#1.", "shares_of_its_kinetic_energy": {"O#2": 0.59, "Si#1": 0.23, "O#3": 0.08}, "moves_for_a_longest_of_1": {"Si#1": "0.29 0.34 0.13", "O#2": "-0.75 -0.58 -0.32", "O#3": "0.28 -0.24 -0.02", "O#4": "-0.02 -0.06 0.11", "O#5": "-0.05 0.04 -0.03"}, "changes_of_bonds_with_those_moves": {"Si#1–O#2": 1.46, "Si#1–O#3": 0.27, "Si#1–O#5": -0.2}, "isotopes_in_r²SCAN": [{"change": "³⁰Si in place of ²⁸Si at Si#1", "wavenumber_cm⁻¹": 867, "shift_cm⁻¹": -7.5}, {"change": "¹⁸O in place of ¹⁶O at O#2", "wavenumber_cm⁻¹": 846, "shift_cm⁻¹": -28.0}], "by_method_cm⁻¹": {"r²SCAN": 874, "HSE06": 887, "PBEsol": 816}, "methods'_range_as_%_of_their_mean": 8.3}, {"r²SCAN_wavenumber_cm⁻¹": 819, "degeneracy": 1, "lies": "4% above the host's phonon bands, but so near them that the longest longitudinal optical waves, which the cell lacks, may reach it", "shares_of_its_kinetic_energy": {"Si#1": 0.36, "O#4": 0.2, "O#5": 0.16, "O#3": 0.07, "O#2": 0.02}, "moves_for_a_longest_of_1": {"Si#1": "-0.34 0.50 -0.79", "O#2": "0.25 0.15 0.16", "O#3": "0.47 -0.35 -0.03", "O#4": "0.06 -0.32 0.94", "O#5": "0.06 -0.72 0.52"}, "changes_of_bonds_with_those_moves": {"Si#1–O#2": -0.54, "Si#1–O#3": 0.76, "Si#1–O#4": 1.92, "Si#1–O#5": -1.67}, "isotopes_in_r²SCAN": [{"change": "³⁰Si in place of ²⁸Si at Si#1", "wavenumber_cm⁻¹": 809, "shift_cm⁻¹": -9.6}], "by_method_cm⁻¹": {"r²SCAN": 819, "HSE06": 836, "PBEsol": 775}, "methods'_range_as_%_of_their_mean": 7.5}], "light_atoms_in_r²SCAN": [{"atom": "Si#1", "neighbours_Å": {"O#2": 1.647, "O#3": 1.671, "O#4": 1.684, "O#5": 1.686}, "principal_axes": [{"axis": "0.49 0.63 -0.60", "force_constant_eV/Å²": 40.7, "own_wavenumber_cm⁻¹": 629, "quartiles_cm⁻¹": [350, 600, 820]}, {"axis": "-0.73 -0.08 -0.68", "force_constant_eV/Å²": 36.4, "own_wavenumber_cm⁻¹": 595, "quartiles_cm⁻¹": [330, 470, 820]}, {"axis": "0.48 -0.77 -0.42", "force_constant_eV/Å²": 26.0, "own_wavenumber_cm⁻¹": 503, "quartiles_cm⁻¹": [210, 390, 660]}]}], "bonds_by_method_Å": {"mean from Si#1 to O#2, O#3, O#4 and O#5": {"r²SCAN": 1.672, "HSE06": 1.666, "PBEsol": 1.698}}, "host_crystal": {"primitive_cell_Å": ["0.0000 5.0511 0.0000", "-0.0077 0.0000 5.0781", "5.2654 0.0000 -0.0080"], "supercell_matrices": {"96 sites": [[0, 0, 2], [1, 2, 0], [-2, 0, 1]]}}, "run_times": ["r²SCAN relaxation, force constants and local modes, in VASP, in the small cell (96 atoms): 6,776 s on 16 vCPUs (AMD EPYC).", "HSE06 relaxation and displacements, in VASP, in the small cell (96 atoms): 14,443 s on 32 vCPUs (Intel Xeon).", "PBEsol relaxation and displacements, in VASP, in the small cell (96 atoms): 2,274 s on 16 vCPUs (AMD EPYC).", "RPBE relaxation and displacements, in VASP, in the small cell (96 atoms): 2,754 s on 16 vCPUs (AMD EPYC).", "r²SCAN single point at another spin, in VASP, in the small cell (96 atoms): 478 s on 16 vCPUs (AMD EPYC)."]}